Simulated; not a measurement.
{"series": "Nb at the grain boundaries of Ru (hcp)", "what_changes": "the boundary", "about": "These values are gathered from the members' own records, and the series may have further members that aren't given here. A pair of members is compared in the methods that have both. The methods disagree on it if two put it in opposite orders, each by more than any stated margin, and it's otherwise too close to tell if one is within that margin. Signs are counted likewise. A percentage is null where the mean size is within the margin. Agreement between methods doesn't show that they're right.", "quantities": [{"quantity": "segregation energy, in eV: the guest's lowest form at the boundary less its lowest in the bulk, so negative where it's bound", "methods_and_checks": ["r²SCAN relaxations, from a learned potential's search, with the other methods as single points on those structures, scaled to their own lattices. They're at 0 K, with one guest in a small periodic cell. In our tests on 14 cases in metals, twice the area moved the lowest segregation energy by 0.04 eV on average (6% of the mean size, and at most 0.20 eV), and the change in the work of separation by 0.05 eV on average (5% of the mean size, and at most 0.39 eV). Harder searches on other potentials found a form over 0.05 eV lower, in the bulk or at the boundary, in none of 40 random cases, and on the faces in 1 of 40. This sort missed its lab check, of segregation energies in metals. Differences between guests' enthalpies in one metal were off by 0.43 eV, or 139% of their measured size. The median of three of our higher-energy boundaries stood for a polycrystal. Ours is the lowest site's energy at 0 K, while a measurement is made hot, and averages over many sites."], "members": [{"member": "Σ13 (31-40)[0001] symmetric tilt boundary", "r²SCAN": -1.01, "PBEsol": -1.08, "RPBE": -0.93}, {"member": "(10-11)[1-210] symmetric tilt boundary", "r²SCAN": -0.41, "PBEsol": -0.42, "RPBE": -0.37}, {"member": "(11-22)[1-100] symmetric tilt boundary", "r²SCAN": -0.35, "PBEsol": -0.37, "RPBE": -0.32}, {"member": "(10-13)[1-210] symmetric tilt boundary", "r²SCAN": -0.59, "PBEsol": -0.6, "RPBE": -0.54}, {"member": "(10-12)[1-210] symmetric tilt boundary", "r²SCAN": -0.59, "PBEsol": -0.62, "RPBE": -0.53}, {"member": "(11-21)[1-100] symmetric tilt boundary", "r²SCAN": -0.36, "PBEsol": -0.36, "RPBE": -0.32}, {"member": "Σ7 (0001) twist boundary", "r²SCAN": -0.35, "PBEsol": -0.35, "RPBE": -0.31}, {"member": "Σ7 (21-30)[0001] symmetric tilt boundary", "r²SCAN": -1.15, "PBEsol": -1.22, "RPBE": -1.05}, {"member": "(11-23)[1-100] symmetric tilt boundary", "r²SCAN": -0.9, "PBEsol": -0.95, "RPBE": -0.82}, {"member": "(21-31) twin boundary", "r²SCAN": -0.71, "PBEsol": -0.73, "RPBE": -0.64}], "agreement": {"margin": 0.05, "all methods": {"on_each_member's_sign": {"agree": 10, "disagree": 0}, "on_each_pair's_order": {"agree": 39, "disagree": 0, "too_close_to_tell": 6}}, "PBEsol against r²SCAN": {"on_each_member's_sign": {"agree": 10, "disagree": 0}, "on_each_pair's_order": {"agree": 39, "disagree": 0, "too_close_to_tell": 6}, "mean_difference": -0.028, "mean_absolute_difference_as_percent_of_the_mean_size": 4.4, "mean_absolute_difference_in_changes_between_members_as_percent_of_their_mean_size": 8.9}, "RPBE against r²SCAN": {"on_each_member's_sign": {"agree": 10, "disagree": 0}, "on_each_pair's_order": {"agree": 39, "disagree": 0, "too_close_to_tell": 6}, "mean_difference": 0.059, "mean_absolute_difference_as_percent_of_the_mean_size": 9.2, "mean_absolute_difference_in_changes_between_members_as_percent_of_their_mean_size": 7.8}}}, {"quantity": "change in the ideal work of separation, in eV for each guest, when the boundary is parted into two free faces, with the guest in its lowest form on or just under either face", "methods_and_checks": ["r²SCAN relaxations, from a learned potential's search, with the other methods as single points on those structures, scaled to their own lattices. They're at 0 K, with one guest in a small periodic cell. In our tests on 14 cases in metals, twice the area moved the lowest segregation energy by 0.04 eV on average (6% of the mean size, and at most 0.20 eV), and the change in the work of separation by 0.05 eV on average (5% of the mean size, and at most 0.39 eV). Harder searches on other potentials found a form over 0.05 eV lower, in the bulk or at the boundary, in none of 40 random cases, and on the faces in 1 of 40. This sort passed its lab check, of the sign of a guest's effect on cohesion in metals. Most of those measurements are loose, and the size of the change is unchecked."], "members": [{"member": "Σ13 (31-40)[0001] symmetric tilt boundary", "note": "In r²SCAN and RPBE, on the faces, the cell without the guest is magnetic, which may be an artefact.", "r²SCAN": 0.26, "PBEsol": 0.15, "RPBE": 0.25}, {"member": "(10-11)[1-210] symmetric tilt boundary", "r²SCAN": -0.05, "PBEsol": -0.1, "RPBE": 0.05}, {"member": "(11-22)[1-100] symmetric tilt boundary", "note": "In r²SCAN, on the faces, the cell without the guest is magnetic, which may be an artefact.", "r²SCAN": -0.1, "PBEsol": -0.16, "RPBE": 0.01}, {"member": "(10-13)[1-210] symmetric tilt boundary", "note": "In r²SCAN, on the faces, the cell without the guest is magnetic, which may be an artefact.", "r²SCAN": 0.07, "PBEsol": 0.01, "RPBE": 0.15}, {"member": "(10-12)[1-210] symmetric tilt boundary", "r²SCAN": 0.06, "PBEsol": 0.07, "RPBE": 0.09}, {"member": "(11-21)[1-100] symmetric tilt boundary", "note": "In r²SCAN, on the faces, the cell without the guest is magnetic, which may be an artefact.", "r²SCAN": -0.37, "PBEsol": -0.48, "RPBE": -0.26}, {"member": "Σ7 (0001) twist boundary", "r²SCAN": -0.18, "PBEsol": -0.21, "RPBE": -0.09}, {"member": "Σ7 (21-30)[0001] symmetric tilt boundary", "note": "In r²SCAN, PBEsol and RPBE, on the faces, the cell without the guest is magnetic, which may be an artefact.", "r²SCAN": 0.33, "PBEsol": 0.24, "RPBE": 0.31}, {"member": "(11-23)[1-100] symmetric tilt boundary", "note": "In r²SCAN, on the faces, the cell without the guest is magnetic, which may be an artefact.", "r²SCAN": 0.24, "PBEsol": 0.19, "RPBE": 0.29}, {"member": "(21-31) twin boundary", "note": "In r²SCAN, on the faces, the cell without the guest is magnetic, which may be an artefact.", "r²SCAN": -0.04, "PBEsol": -0.17, "RPBE": 0.0}], "agreement": {"margin": 0.05, "all methods": {"on_each_member's_sign": {"agree": 6, "disagree": 0, "too_close_to_tell": 4}, "on_each_pair's_order": {"agree": 36, "disagree": 1, "too_close_to_tell": 8}}, "PBEsol against r²SCAN": {"on_each_member's_sign": {"agree": 7, "disagree": 0, "too_close_to_tell": 3}, "on_each_pair's_order": {"agree": 37, "disagree": 0, "too_close_to_tell": 8}, "mean_difference": -0.068, "mean_absolute_difference_as_percent_of_the_mean_size": 41.2, "mean_absolute_difference_in_changes_between_members_as_percent_of_their_mean_size": 19.4}, "RPBE against r²SCAN": {"on_each_member's_sign": {"agree": 7, "disagree": 0, "too_close_to_tell": 3}, "on_each_pair's_order": {"agree": 38, "disagree": 0, "too_close_to_tell": 7}, "mean_difference": 0.058, "mean_absolute_difference_as_percent_of_the_mean_size": 37.6, "mean_absolute_difference_in_changes_between_members_as_percent_of_their_mean_size": 22.0}}}]}